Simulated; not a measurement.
{"material": "Fm-3m VH₂(111) on Pnma YScO₃(100)", "family": "metals on semiconductors and insulators", "design": {"substrate": "YScO3", "film": "VH2", "fit": 1}, "method": "One abrupt interface between two stoichiometric slabs in vacuum, at 0 K, with the film strained to the substrate. Indices are on the axes of each space group's standard setting. Each crystal was relaxed beforehand in r²SCAN+rVV10 in VASP. The learned potential PET-MAD ranked its faces and endings, and with D3 chose the arrangement, and but for magnetic metals and some other magnets set the film's thinning and inner displacements and each slab's far face, which DFT holds as they are. r²SCAN+rVV10 in our DFT code (PAW, 480 eV, dipole correction) relaxed up to 6 Å on each side of the interface, and the same atoms of each slab alone, for up to three pairs of endings. The values are those of the pair with the highest work of separation less the cost of its two cuts, which is the potential's less what the bare slabs gain in DFT. Band edges are those of the unstrained bulk crystals in HSE06, plus any spin–orbit shift from r²SCAN in VASP, lined up by the atoms' potentials in each slab's middle, and followed to the interface along any field there.", "check_against_measurements": {"summary": "The barriers were compared with published measurements on 249 pairs, whatever face was measured and with a pair's two barriers related by its measured gap, and were 0.45 eV off for electrons and 0.53 for holes (root mean square), with the largest misses on wide gaps. Their differences between two substrates under one metal beat predicting none, though for electrons only narrowly without the gaps of over 5 eV, but those between two metals on one substrate didn't: they were 0.44 eV off against 0.38, though 70% of those measured at 0.2 eV or more had the right sign. The works were compared with those of 62 pairs, mostly from liquid drops on ceramics or glass and then raised by 28% (the median by which the solid metals' calculated surface energies exceed their liquids' measured surface tensions), and were 0.76 J/m² too high on average, most of all on nitrides, SiC and diamond, and their differences were worse than predicting none (1.04 against 0.54 J/m²). The dipole is unchecked. Where two metals' barriers were calculated to differ by 0.65 eV or more, the measured difference was typically a third of that, so a ranking of metals is the calculation's, and may not hold in real contacts. The 25 electron barriers that were calculated at 0.6 eV or less, with 1.5 eV or more for holes, were 0.5 eV too low on average. About a fifth of the library was added after this comparison: most of its magnets, ordered alloys and semimetals, every crystal of over 24 atoms, and those with Pr, Nd or a noble gas. Eleven electron barriers with those metals, seven of them Cr's, were then 0.77 eV off, or 0.43 without Cr on BN, which was 2.2 eV too low. Three more were stopped unfinished.", "properties": {"electron barrier": {"bar": "missed, with an error in a change of substrate of 0.63 eV, against a bar of 0.40 and 1.31 for predicting no change", "least_change_taken_as_resolved": "0.65 eV"}, "hole barrier": {"bar": "missed, with an error in a change of substrate of 0.80 eV, against a bar of 0.40 and 1.71 for predicting no change", "least_change_taken_as_resolved": "0.8 eV"}}, "failed": {"a barrier's change between two metals on one substrate": "an error of 0.44 eV, against a bar of 0.40 and 0.38 for predicting no change", "work of separation": "an error in a change of 1.04 J/m², against a bar of 0.45 and 0.54 for predicting no change"}}, "known_limit": "Against measurements of liquid metals on crystals with a gap, this method's works of separation did worse than predicting no change. They are those of ideal, clean faces, and can be many times the measured ones, above all on diamond, SiC and nitrides.", "warnings": ["VH₂ is taken to have no magnetic order, and so has no spin here, whether or not r²SCAN would give it a moment.", "Nothing tests how far the two crystals would react in time, or whether this interface could be grown. Other faces, endings or oxygen contents can give very different values."], "substrate": {"formula": "YScO3", "space_group": "Pnma", "lattice_lengths_A": [5.715, 7.888, 5.417], "face": "(100)", "cells_in_the_ending": 1, "outer_planes_before_relaxing": "O₂, YO at 0.8 Å, Sc₂ at 1.1 Å, YO at 1.4 Å", "on_the_relaxed_bare_face": "each element's outermost atom lies at a depth of 0.0 Å for O, 0.7 Å for Y and 0.9 Å for Sc", "hse06_gap_eV": 6.3, "r2scan_rvv10_gap_without_spin_orbit_coupling_eV": 5.03, "spin_orbit_coupling_included": true, "bare_ionisation_energy_eV": 7.09, "bare_electron_affinity_eV": 0.79}, "film": {"formula": "VH2", "space_group": "Fm-3m", "lattice_lengths_A": [4.182, 4.182, 4.182], "face": "(111)", "cells_in_the_ending": 1, "outer_planes_before_relaxing": "H, V at 0.6 Å, H at 1.2 Å, H at 2.4 Å", "on_the_relaxed_bare_face": "each element's outermost atom lies at a depth of 0.0 Å for H and 0.8 Å for V", "note": "The lattice lengths are the unstrained crystal's, and the bare levels the strained film's.", "bare_work_function_eV": 4.49}, "fit": "11 cells of VH₂(111) on 2 of YScO₃(100), with [2-31] along [010], in 85.5 Å² and 272 atoms; the film is strained by +4.0% and −1.4% in the plane and −0.7% along its normal", "values": {"electron_barrier_eV": 2.53, "hole_barrier_eV": 3.78, "work_of_separation_J_per_m2": 1.06, "shortest_distance_across_A": 2.01, "interface_dipole_eV": 1.18}, "standard_errors": {}, "definitions": {"electron_barrier_eV": "The substrate's conduction edge less the Fermi level.", "hole_barrier_eV": "The Fermi level less the substrate's valence edge.", "work_of_separation_J_per_m2": "The energy to part the interface into two relaxed slabs, with the film still strained.", "shortest_distance_across_A": "The shortest distance between an atom of the substrate and one of the film.", "interface_dipole_eV": "How far joining raises the film's levels against the substrate's, from where a common vacuum level puts them."}, "search": ["the learned potential PET-MAD, with D3's dispersion, relaxed 32 placings, and has a work of separation of 1.38 J/m² for this one", "YScO₃ ends, before relaxing and in one cell of its face, in O₂, YO at 0.8 Å, Sc₂ at 1.1 Å, YO at 1.4 Å", "VH₂ ends, before relaxing and in one cell of its face, in H, V at 0.6 Å, H at 1.2 Å, H at 2.4 Å"], "other_endings": [], "bonding": "shortest distance across 2.01 Å (V–O, the film's atom first); contacts within 1.17 times their covalent radii and 0.7 Å of both atoms' shortest: V–O 5.9 per nm² at 2.01–2.32 Å, H–Sc 1.2 per nm² at 2.20 Å, H–Y 3.5 per nm² at 2.36–2.58 Å, V–Y 1.2 per nm² at 3.02 Å, V–Sc 2.3 per nm² at 3.29–3.43 Å", "structure": {"cell_A": [[0.0, 7.888, 0.0], [-10.834, 0.0, 0.0], [0.0, 0.0, 43.2]], "symbols": "O O Y O Sc Sc O Y O O O O Y O Sc Sc O Y O O O O Y O Sc Sc O Y O O O O Y O Sc Sc O Y O O O O Y O Sc Sc O Y O O O O Y O Sc Sc O Y O O O O Y O Sc Sc O Y O O O O Y O Sc Sc O Y O O O O Y O Sc Sc O Y O O O O Y O Sc Sc O Y O O O O Y O Sc Sc O Y O O O O Y O Sc Sc O Y O O O O Y O Sc Sc O Y O O O O Y O Sc Sc O Y O O H V H H V H H V H H V H H V H H V H H V H H V H H V H H V H H V H H V H H V H H V H H V H H V H H V H H V H H V H H V H H V H H V H H V H H V H H V H H V H H V H H V H H V H H V H H V H H V H H V H H V H H V H H V H H V H H V H H V H H V H H V H H V H H V H H V H", "substrate_atoms": 140, "positions_from_the_learned_potential_A": [[-1.98, 3.81, 7.27], [-1.98, 0.14, 7.27], [-2.62, 5.92, 7.94], [-4.84, 1.97, 7.72], [-5.59, 0.12, 8.13], [-5.59, 3.83, 8.13], [-0.51, 5.92, 8.28], [-2.76, 1.98, 8.28], [-3.84, 4.49, 9.23], [-3.84, 7.35, 9.23], [-1.02, 3.44, 9.87], [-1.02, 0.51, 9.87], [-5.27, 5.92, 10.54], [-3.43, 1.97, 10.55], [-2.74, 0.02, 10.91], [-2.74, 3.92, 10.91], [-2.03, 5.92, 11.16], [-0.11, 1.97, 11.3], [-4.37, 4.48, 12.06], [-4.37, 7.35, 12.06], [-1.68, 3.41, 12.67], [-1.68, 0.53, 12.67], [-2.81, 5.92, 13.4], [-4.71, 1.97, 13.44], [-5.42, 0.0, 13.77], [-5.42, 3.94, 13.77], [-0.7, 5.92, 14.09], [-2.61, 1.97, 14.13], [-3.73, 4.48, 14.87], [-3.73, 7.36, 14.87], [-1.03, 3.41, 15.52], [-1.03, 0.53, 15.52], [-5.31, 5.92, 16.26], [-3.41, 1.97, 16.3], [-2.71, 0.0, 16.63], [-2.71, 3.94, 16.63], [-2.01, 5.92, 16.95], [-0.1, 1.97, 16.99], [-4.39, 4.48, 17.73], [-4.39, 7.36, 17.73], [-1.68, 3.41, 18.38], [-1.68, 0.53, 18.38], [-2.81, 5.92, 19.12], [-4.71, 1.97, 19.16], [-5.42, 0.0, 19.48], [-5.42, 3.94, 19.48], [-0.7, 5.92, 19.81], [-2.61, 1.97, 19.85], [-3.73, 4.48, 20.58], [-3.73, 7.36, 20.58], [-1.04, 3.41, 21.23], [-1.03, 0.54, 21.22], [-5.33, 5.95, 21.98], [-3.37, 1.97, 22.09], [-2.68, 7.88, 22.28], [-2.7, 3.97, 22.31], [-1.98, 5.92, 22.65], [-0.14, 1.97, 22.7], [-4.45, 4.41, 23.35], [-4.34, 7.41, 23.46], [-1.66, 3.4, 24.05], [-1.57, 0.44, 24.06], [-2.66, 6.12, 24.79], [-4.85, 2.08, 25.0], [-5.36, 7.85, 25.19], [-5.34, 4.14, 25.16], [-0.65, 5.9, 25.72], [-2.73, 1.93, 25.31], [-3.66, 4.72, 26.04], [-3.36, 7.8, 25.99], [-7.4, 3.81, 7.27], [-7.4, 0.14, 7.27], [-8.04, 5.92, 7.94], [-10.26, 1.97, 7.72], [-0.17, 0.12, 8.13], [-0.17, 3.83, 8.13], [-5.92, 5.92, 8.28], [-8.18, 1.98, 8.28], [-9.26, 4.49, 9.23], [-9.26, 7.35, 9.23], [-6.43, 3.44, 9.87], [-6.43, 0.51, 9.87], [-10.69, 5.92, 10.54], [-8.84, 1.97, 10.55], [-8.16, 0.02, 10.91], [-8.16, 3.92, 10.91], [-7.45, 5.92, 11.16], [-5.53, 1.97, 11.3], [-9.79, 4.48, 12.06], [-9.79, 7.35, 12.06], [-7.1, 3.41, 12.67], [-7.1, 0.53, 12.67], [-8.23, 5.92, 13.4], [-10.13, 1.97, 13.44], [0.0, 0.0, 13.77], [0.0, 3.94, 13.77], [-6.12, 5.92, 14.09], [-8.02, 1.97, 14.13], [-9.15, 4.48, 14.87], [-9.15, 7.36, 14.87], [-6.44, 3.41, 15.52], [-6.44, 0.53, 15.52], [-10.73, 5.92, 16.26], [-8.83, 1.97, 16.3], [-8.13, 0.0, 16.63], [-8.13, 3.94, 16.63], [-7.42, 5.92, 16.95], [-5.52, 1.97, 16.99], [-9.81, 4.48, 17.73], [-9.81, 7.36, 17.73], [-7.1, 3.41, 18.38], [-7.1, 0.53, 18.38], [-8.23, 5.92, 19.12], [-10.13, 1.97, 19.16], [0.0, 0.0, 19.48], [0.0, 3.94, 19.48], [-6.12, 5.92, 19.81], [-8.02, 1.97, 19.85], [-9.15, 4.48, 20.58], [-9.15, 7.36, 20.58], [-6.48, 3.38, 21.23], [-6.42, 0.52, 21.26], [-10.7, 5.9, 21.94], [-8.82, 1.96, 22.07], [-8.09, 7.88, 22.34], [-8.14, 3.93, 22.29], [-7.47, 5.9, 22.59], [-5.53, 2.02, 22.73], [-9.86, 4.41, 23.43], [-9.77, 7.28, 23.47], [-7.11, 3.52, 24.11], [-6.97, 0.64, 24.03], [-8.19, 5.71, 24.76], [-10.29, 1.88, 24.88], [-10.68, 7.75, 25.23], [-0.06, 3.98, 25.2], [-6.1, 6.0, 25.21], [-8.2, 2.01, 25.34], [-9.09, 4.01, 26.01], [-8.84, 7.33, 26.04], [-4.95, 4.04, 35.93], [-4.62, 2.37, 35.18], [-6.29, 2.82, 34.67], [-4.63, 2.37, 33.43], [-6.29, 2.83, 32.84], [-5.0, 4.0, 32.26], [-6.3, 2.86, 31.05], [-4.97, 4.01, 30.47], [-4.68, 2.31, 29.91], [-4.98, 3.95, 28.67], [-4.76, 2.26, 28.14], [-6.39, 2.85, 27.36], [-6.92, 6.19, 35.93], [-6.59, 4.52, 35.18], [-8.26, 4.97, 34.67], [-6.6, 4.52, 33.43], [-8.26, 4.98, 32.84], [-6.97, 6.15, 32.26], [-8.3, 5.01, 31.03], [-7.0, 6.18, 30.49], [-6.65, 4.48, 29.97], [-7.08, 6.21, 28.7], [-6.62, 4.53, 28.23], [-8.1, 5.16, 27.49], [-5.93, 1.17, 35.93], [-5.61, 7.39, 35.18], [-7.28, 7.84, 34.67], [-5.62, 7.39, 33.43], [-7.28, 7.85, 32.84], [-5.98, 1.13, 32.26], [-7.27, 7.87, 31.05], [-5.96, 1.17, 30.53], [-5.66, 7.36, 30.01], [-6.01, 1.15, 28.78], [-5.78, 7.31, 28.29], [-7.19, 0.12, 27.44], [-9.87, 5.48, 35.93], [-9.54, 3.8, 35.18], [-0.38, 4.26, 34.67], [-9.56, 3.8, 33.43], [-0.39, 4.26, 32.84], [-9.92, 5.44, 32.26], [-0.38, 4.29, 31.01], [-9.93, 5.47, 30.36], [-9.6, 3.78, 29.83], [-9.89, 5.52, 28.5], [-9.48, 3.82, 27.95], [-0.43, 4.08, 27.35], [-8.89, 0.46, 35.93], [-8.56, 6.67, 35.18], [-10.23, 7.12, 34.67], [-8.57, 6.67, 33.43], [-10.23, 7.13, 32.84], [-8.94, 0.42, 32.26], [-10.25, 7.12, 31.03], [-8.93, 0.41, 30.48], [-8.64, 6.65, 29.83], [-8.99, 0.55, 28.69], [-8.66, 6.82, 27.95], [-10.49, 7.29, 27.5], [-7.9, 3.32, 35.93], [-7.58, 1.65, 35.18], [-9.25, 2.1, 34.67], [-7.59, 1.65, 33.43], [-9.25, 2.11, 32.84], [-7.95, 3.29, 32.26], [-9.25, 2.11, 31.04], [-7.99, 3.33, 30.5], [-7.65, 1.62, 30.01], [-7.92, 3.37, 28.7], [-7.6, 1.68, 28.27], [-9.2, 2.04, 27.49], [-1.99, 4.76, 35.93], [-1.67, 3.09, 35.18], [-3.34, 3.54, 34.67], [-1.68, 3.09, 33.43], [-3.34, 3.54, 32.84], [-2.04, 4.72, 32.26], [-3.31, 3.53, 31.03], [-2.03, 4.72, 30.4], [-1.73, 3.02, 29.89], [-2.01, 4.61, 28.57], [-1.66, 2.86, 28.11], [-3.32, 3.18, 27.46], [-1.01, 7.63, 35.93], [-0.68, 5.95, 35.18], [-2.35, 6.41, 34.67], [-0.69, 5.95, 33.43], [-2.36, 6.41, 32.84], [-1.06, 7.59, 32.26], [-2.34, 6.39, 31.02], [-1.08, 7.57, 30.4], [-0.76, 5.89, 29.76], [-1.21, 7.55, 28.59], [-0.76, 5.88, 27.91], [-2.43, 6.26, 27.47], [-0.02, 2.61, 35.93], [-10.53, 0.94, 35.18], [-1.37, 1.39, 34.67], [-10.54, 0.93, 33.43], [-1.37, 1.39, 32.84], [-0.07, 2.57, 32.26], [-1.37, 1.37, 31.04], [-0.05, 2.6, 30.47], [-10.59, 0.87, 30.0], [-10.8, 2.7, 28.67], [-10.81, 0.98, 28.29], [-1.41, 1.32, 27.2], [-3.96, 6.91, 35.93], [-3.64, 5.24, 35.18], [-5.31, 5.69, 34.67], [-3.65, 5.24, 33.43], [-5.31, 5.7, 32.84], [-4.01, 6.87, 32.26], [-5.31, 5.7, 31.04], [-3.99, 6.85, 30.44], [-3.69, 5.16, 29.84], [-4.08, 6.76, 28.62], [-3.73, 5.03, 27.96], [-5.43, 5.67, 27.52], [-2.98, 1.89, 35.93], [-2.65, 0.22, 35.18], [-4.32, 0.67, 34.67], [-2.66, 0.22, 33.43], [-4.32, 0.68, 32.84], [-3.03, 1.85, 32.26], [-4.31, 0.65, 31.04], [-3.02, 1.82, 30.44], [-2.75, 0.13, 29.83], [-3.07, 1.74, 28.65], [-2.9, 0.06, 27.95], [-4.66, 0.59, 27.52]], "relaxed_positions_A": [[-1.98, 3.81, 7.27], [-1.98, 0.14, 7.27], [-2.62, 5.92, 7.94], [-4.84, 1.97, 7.72], [-5.59, 0.12, 8.13], [-5.59, 3.83, 8.13], [-0.51, 5.92, 8.28], [-2.76, 1.98, 8.28], [-3.84, 4.49, 9.23], [-3.84, 7.35, 9.23], [-1.02, 3.44, 9.87], [-1.02, 0.51, 9.87], [-5.27, 5.92, 10.54], [-3.43, 1.97, 10.55], [-2.74, 0.02, 10.91], [-2.74, 3.92, 10.91], [-2.03, 5.92, 11.16], [-0.11, 1.97, 11.3], [-4.37, 4.48, 12.06], [-4.37, 7.35, 12.06], [-1.68, 3.41, 12.67], [-1.68, 0.53, 12.67], [-2.81, 5.92, 13.4], [-4.71, 1.97, 13.44], [-5.42, 0.0, 13.77], [-5.42, 3.94, 13.77], [-0.7, 5.92, 14.09], [-2.61, 1.97, 14.13], [-3.73, 4.48, 14.87], [-3.73, 7.36, 14.87], [-1.03, 3.41, 15.52], [-1.03, 0.53, 15.52], [-5.31, 5.92, 16.26], [-3.41, 1.97, 16.3], [-2.71, 0.0, 16.63], [-2.71, 3.94, 16.63], [-2.01, 5.92, 16.95], [-0.1, 1.97, 16.99], [-4.39, 4.48, 17.73], [-4.39, 7.36, 17.73], [-1.68, 3.41, 18.38], [-1.68, 0.53, 18.38], [-2.81, 5.92, 19.12], [-4.71, 1.97, 19.16], [-5.42, 0.0, 19.48], [-5.42, 3.94, 19.48], [-0.7, 5.92, 19.81], [-2.61, 1.97, 19.85], [-3.73, 4.48, 20.58], [-3.73, 7.36, 20.58], [-1.03, 3.41, 21.21], [-1.03, 0.55, 21.2], [-5.33, 5.95, 21.98], [-3.37, 1.97, 22.07], [-2.67, 7.89, 22.3], [-2.69, 3.97, 22.33], [-1.97, 5.92, 22.65], [-0.13, 1.97, 22.72], [-4.44, 4.4, 23.34], [-4.34, 7.4, 23.44], [-1.64, 3.39, 24.04], [-1.57, 0.45, 24.05], [-2.64, 6.12, 24.83], [-4.84, 2.07, 24.97], [-5.34, 7.86, 25.16], [-5.32, 4.14, 25.15], [-0.62, 5.89, 25.68], [-2.72, 1.95, 25.35], [-3.63, 4.68, 26.04], [-3.38, 7.82, 26.0], [-7.4, 3.81, 7.27], [-7.4, 0.14, 7.27], [-8.04, 5.92, 7.94], [-10.26, 1.97, 7.72], [-0.17, 0.12, 8.13], [-0.17, 3.83, 8.13], [-5.92, 5.92, 8.28], [-8.18, 1.98, 8.28], [-9.26, 4.49, 9.23], [-9.26, 7.35, 9.23], [-6.43, 3.44, 9.87], [-6.43, 0.51, 9.87], [-10.69, 5.92, 10.54], [-8.84, 1.97, 10.55], [-8.16, 0.02, 10.91], [-8.16, 3.92, 10.91], [-7.45, 5.92, 11.16], [-5.53, 1.97, 11.3], [-9.79, 4.48, 12.06], [-9.79, 7.35, 12.06], [-7.1, 3.41, 12.67], [-7.1, 0.53, 12.67], [-8.23, 5.92, 13.4], [-10.13, 1.97, 13.44], [0.0, 0.0, 13.77], [0.0, 3.94, 13.77], [-6.12, 5.92, 14.09], [-8.02, 1.97, 14.13], [-9.15, 4.48, 14.87], [-9.15, 7.36, 14.87], [-6.44, 3.41, 15.52], [-6.44, 0.53, 15.52], [-10.73, 5.92, 16.26], [-8.83, 1.97, 16.3], [-8.13, 0.0, 16.63], [-8.13, 3.94, 16.63], [-7.42, 5.92, 16.95], [-5.52, 1.97, 16.99], [-9.81, 4.48, 17.73], [-9.81, 7.36, 17.73], [-7.1, 3.41, 18.38], [-7.1, 0.53, 18.38], [-8.23, 5.92, 19.12], [-10.13, 1.97, 19.16], [0.0, 0.0, 19.48], [0.0, 3.94, 19.48], [-6.12, 5.92, 19.81], [-8.02, 1.97, 19.85], [-9.15, 4.48, 20.58], [-9.15, 7.36, 20.58], [-6.48, 3.39, 21.21], [-6.43, 0.53, 21.23], [-10.69, 5.89, 21.95], [-8.83, 1.96, 22.06], [-8.09, 7.88, 22.35], [-8.13, 3.93, 22.32], [-7.46, 5.9, 22.61], [-5.52, 2.03, 22.73], [-9.85, 4.4, 23.43], [-9.77, 7.3, 23.44], [-7.1, 3.5, 24.11], [-6.96, 0.64, 24.02], [-8.18, 5.73, 24.81], [-10.26, 1.87, 24.9], [-10.66, 7.75, 25.21], [-0.03, 3.95, 25.24], [-6.09, 6.01, 25.26], [-8.17, 1.98, 25.38], [-9.06, 4.01, 26.05], [-8.83, 7.39, 26.02], [-4.99, 4.0, 36.01], [-4.66, 2.33, 35.25], [-6.33, 2.78, 34.74], [-4.67, 2.33, 33.51], [-6.34, 2.79, 32.91], [-5.04, 3.97, 32.34], [-6.33, 2.84, 31.12], [-5.0, 3.99, 30.53], [-4.69, 2.29, 30.0], [-4.99, 3.94, 28.73], [-4.78, 2.24, 28.26], [-6.4, 2.82, 27.35], [-6.96, 6.16, 36.01], [-6.63, 4.48, 35.25], [-8.3, 4.94, 34.74], [-6.64, 4.48, 33.51], [-8.31, 4.94, 32.91], [-7.01, 6.12, 32.34], [-8.32, 5.0, 31.09], [-6.99, 6.17, 30.54], [-6.67, 4.47, 30.03], [-7.07, 6.18, 28.76], [-6.62, 4.5, 28.3], [-8.12, 5.2, 27.56], [-5.97, 1.14, 36.01], [-5.65, 7.35, 35.25], [-7.32, 7.8, 34.74], [-5.66, 7.35, 33.51], [-7.32, 7.81, 32.91], [-6.02, 1.1, 32.34], [-7.32, 7.85, 31.12], [-6.0, 1.15, 30.59], [-5.68, 7.34, 30.08], [-6.01, 1.11, 28.83], [-5.75, 7.27, 28.36], [-7.2, 0.09, 27.49], [-9.91, 5.44, 36.01], [-9.59, 3.77, 35.25], [-0.42, 4.22, 34.74], [-9.6, 3.77, 33.51], [-0.43, 4.23, 32.91], [-9.96, 5.4, 32.34], [-0.4, 4.27, 31.08], [-9.96, 5.45, 30.44], [-9.63, 3.78, 29.88], [-9.89, 5.55, 28.55], [-9.49, 3.85, 28.02], [-0.47, 4.1, 27.39], [-8.93, 0.42, 36.01], [-8.6, 6.64, 35.25], [-10.27, 7.09, 34.74], [-8.61, 6.63, 33.51], [-10.28, 7.09, 32.91], [-8.98, 0.38, 32.34], [-10.29, 7.11, 31.09], [-8.98, 0.4, 30.54], [-8.67, 6.64, 29.9], [-8.97, 0.59, 28.75], [-8.63, 6.87, 28.06], [-10.44, 7.28, 27.55], [-7.94, 3.29, 36.01], [-7.62, 1.62, 35.25], [-9.29, 2.07, 34.74], [-7.63, 1.62, 33.51], [-9.29, 2.07, 32.91], [-7.99, 3.25, 32.34], [-9.29, 2.11, 31.11], [-8.0, 3.31, 30.55], [-7.68, 1.61, 30.07], [-7.92, 3.38, 28.75], [-7.57, 1.69, 28.33], [-9.19, 2.06, 27.51], [-2.04, 4.72, 36.01], [-1.71, 3.05, 35.25], [-3.38, 3.5, 34.74], [-1.72, 3.05, 33.51], [-3.38, 3.51, 32.91], [-2.08, 4.68, 32.34], [-3.33, 3.51, 31.1], [-2.05, 4.71, 30.48], [-1.77, 3.0, 29.96], [-2.01, 4.64, 28.63], [-1.67, 2.89, 28.21], [-3.35, 3.18, 27.53], [-1.05, 7.59, 36.01], [-0.72, 5.92, 35.25], [-2.39, 6.37, 34.74], [-0.73, 5.92, 33.51], [-2.4, 6.38, 32.91], [-1.1, 7.55, 32.34], [-2.37, 6.38, 31.09], [-1.11, 7.55, 30.48], [-0.79, 5.88, 29.82], [-1.17, 7.61, 28.65], [-0.76, 5.89, 28.0], [-2.45, 6.25, 27.51], [-0.07, 2.57, 36.01], [-10.57, 0.9, 35.25], [-1.41, 1.35, 34.74], [-10.58, 0.9, 33.51], [-1.41, 1.36, 32.91], [-0.11, 2.53, 32.34], [-1.39, 1.35, 31.11], [-0.11, 2.56, 30.51], [-10.64, 0.85, 29.99], [-10.8, 2.73, 28.72], [-10.71, 1.04, 28.25], [-1.43, 1.36, 27.24], [-4.0, 6.87, 36.01], [-3.68, 5.2, 35.25], [-5.35, 5.65, 34.74], [-3.69, 5.2, 33.51], [-5.35, 5.66, 32.91], [-4.05, 6.84, 32.34], [-5.32, 5.68, 31.11], [-4.01, 6.83, 30.51], [-3.7, 5.13, 29.88], [-4.06, 6.73, 28.66], [-3.73, 5.0, 28.02], [-5.42, 5.64, 27.55], [-3.02, 1.85, 36.01], [-2.69, 0.18, 35.25], [-4.36, 0.63, 34.74], [-2.7, 0.18, 33.51], [-4.37, 0.64, 32.91], [-3.07, 1.82, 32.34], [-4.33, 0.63, 31.11], [-3.04, 1.8, 30.54], [-2.77, 0.11, 29.88], [-3.06, 1.76, 28.73], [-2.9, 0.08, 28.02], [-4.63, 0.58, 27.61]], "largest_force_eV_per_A": 0.015}, "run_times": ["structure search with the learned potential PET-MAD and D3 (272 atoms): 638 s on 16 vCPUs (AMD EPYC).", "r²SCAN+rVV10 potentials and edges of a bulk crystal in our DFT code (20 atoms): 13 s on 16 vCPUs (AMD EPYC).", "HSE06 band edges of a bulk crystal in our DFT code (20 atoms): 14 s on 60 vCPUs (AMD EPYC).", "r²SCAN+rVV10 relaxation of a slab in our DFT code, 3 runs (132 to 272 atoms): 63 to 990 s each on 16 vCPUs (AMD EPYC, Intel Xeon).", "r²SCAN+rVV10 single point of a slab in our DFT code (272 atoms): 255 s on 60 vCPUs (Intel Xeon).", "r²SCAN+rVV10 single point of a slab in our DFT code, 2 runs (132 to 140 atoms): 90 to 101 s each on 16 vCPUs (AMD EPYC, Intel Xeon)."]}